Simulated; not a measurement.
{"material": "F-43m CdSe(110) on F-43m ZnTe(110)", "family": "junctions of semiconductors and insulators", "design": {"substrate": "ZnTe", "film": "CdSe F-43m", "fit": 1}, "method": "One abrupt interface between two stoichiometric slabs in vacuum, at 0 K, with the film strained to the substrate. The bulk runs that line the slabs up are on that build too, but HSE06's edges are from an earlier one, and keep the places that they have there against the middle of r²SCAN+rVV10's gap. Indices are on the axes of each space group's standard setting. Each crystal was relaxed beforehand in r²SCAN+rVV10 in VASP. The learned potential PET-MAD ranked its faces and endings, and with D3 chose the arrangement, and but for magnetic metals and some other magnets set the film's thinning and inner displacements and each slab's far face, which DFT holds as they are. On earlier builds of our DFT code (PAW, 480 eV, dipole correction), r²SCAN+rVV10 first relaxed up to 6 Å on each side of the interface, and the same atoms of each slab alone, for up to three pairs of endings. The values are those of the pair with the highest work of separation less the cost of its two cuts, which is the potential's less what the bare slabs gain in DFT. Band edges are those of the unstrained bulk crystals in HSE06, plus any spin–orbit shift, lined up by the atoms' potentials in each slab's middle, and followed to the interface along any field there. The spin–orbit shifts of ZnTe and CdSe are from r²SCAN in VASP.", "check_against_measurements": {"summary": "The valence offsets were compared with published measurements on 103 pairs, whatever face was measured, and the conduction offsets on 40, many of them derived from measured gaps. They were 0.91 and 0.93 eV off (root mean square). Half of the valence offsets were within 0.38 eV, but 19 missed by over 1 eV, and the worst by 3.9 eV. Sorted afterwards, those with a face that is said to be made neutral by a partly filled plane, or with a warning of a field, did no better than predicting no change, and those with a gap of over 6 eV were about 1.2 eV off. The work and the dipole are unchecked. About a fifth of the library was added after this comparison: most of its magnets, ordered alloys and semimetals, every crystal of over 24 atoms, and those with Pr, Nd or a noble gas.", "properties": {"valence offset": {"bar": "missed, with a mean error in a change of 0.92 eV, against a bar of 0.35 and 1.76 for predicting no change", "least_change_taken_as_resolved": "0.95 eV"}, "conduction offset": {"bar": "missed, with a mean error in a change of 0.70 eV, against a bar of 0.35 and 1.42 for predicting no change", "least_change_taken_as_resolved": "0.95 eV"}}}, "known_limit": "Our DFT code often warns that a k-mesh, which is shifted off Γ, lacks the crystal's symmetry. For 107 bulk crystals with that warning, the HSE06 gaps were within 0.1 eV of VASP's. Its effect on the slabs is untested.", "warnings": ["Nothing tests how far the two crystals would react in time, or whether this interface could be grown. Other faces, endings or oxygen contents can give very different values."], "caution": "Some of these results are doubtful; see the notes after them.", "substrate": {"formula": "ZnTe", "space_group": "F-43m", "lattice_lengths_A": [6.085, 6.085, 6.085], "face": "(110)", "cells_in_the_ending": 1, "outer_planes_before_relaxing": "ZnTe, ZnTe at 2.2 Å", "on_the_relaxed_bare_face": "each element's outermost atom lies at a depth of 0.0 Å for Te and 0.7 Å for Zn", "hse06_gap_eV": 2.03, "r2scan_rvv10_gap_without_spin_orbit_coupling_eV": 1.84, "spin_orbit_coupling_included": true, "bare_ionisation_energy_eV": 5.35, "bare_electron_affinity_eV": 3.32}, "film": {"formula": "CdSe", "space_group": "F-43m", "lattice_lengths_A": [6.111, 6.111, 6.111], "face": "(110)", "cells_in_the_ending": 1, "outer_planes_before_relaxing": "CdSe, CdSe at 2.2 Å", "on_the_relaxed_bare_face": "each element's outermost atom lies at a depth of 0.0 Å for Se and 0.7 Å for Cd", "note": "The lattice lengths are the unstrained crystal's, and the bare levels the strained film's.", "hse06_gap_eV": 1.39, "r2scan_rvv10_gap_without_spin_orbit_coupling_eV": 1.02, "spin_orbit_coupling_included": true, "bare_ionisation_energy_eV": 6.15, "bare_electron_affinity_eV": 4.76}, "fit": "1 cell of CdSe(110) on 1 of ZnTe(110), with [1-10] along [1-10], in 26.2 Å² and 40 atoms; the film is strained by −0.4% and −0.4% in the plane and +0.4% along its normal", "values": {"valence_offset_eV": -0.74, "conduction_offset_eV": -1.38, "work_of_separation_J_per_m2": 0.94, "shortest_distance_across_A": 2.45, "interface_dipole_eV": 0.05, "alignment": "staggered (type II), with the lower conduction edge in CdSe and the higher valence edge in ZnTe"}, "standard_errors": {}, "definitions": {"valence_offset_eV": "The film's valence edge less the substrate's.", "conduction_offset_eV": "The film's conduction edge less the substrate's.", "work_of_separation_J_per_m2": "The energy to part the interface into two relaxed slabs, with the film still strained.", "shortest_distance_across_A": "The shortest distance between an atom of the substrate and one of the film.", "interface_dipole_eV": "How far joining raises the film's levels against the substrate's, from where a common vacuum level puts them."}, "search": ["the learned potential PET-MAD, with D3's dispersion, relaxed 32 placings, and has a work of separation of 0.99 J/m² for this one", "ZnTe ends, before relaxing and in one cell of its face, in ZnTe, ZnTe at 2.2 Å", "CdSe ends, before relaxing and in one cell of its face, in CdSe, CdSe at 2.2 Å"], "other_endings": [], "bonding": "shortest distance across 2.45 Å (Se–Zn, the film's atom first); contacts within 1.17 times their covalent radii and 0.7 Å of both atoms' shortest: Se–Zn 3.8 per nm² at 2.45 Å, Cd–Te 3.8 per nm² at 2.80 Å", "structure": {"cell_A": [[4.303, 0.0, 0.0], [0.0, 6.085, 0.0], [0.0, 0.0, 56.0]], "symbols": "Zn Te Zn Te Zn Te Zn Te Zn Te Zn Te Zn Te Zn Te Zn Te Cd Se Cd Se Cd Se Cd Se Cd Se Cd Se Cd Se Cd Se Cd Se Cd Se Cd Se", "substrate_atoms": 18, "positions_from_the_learned_potential_A": [[4.3, 5.62, 8.04], [2.15, 4.4, 7.32], [2.15, 3.06, 9.58], [4.3, 1.53, 9.68], [0.0, 6.07, 11.83], [2.15, 4.55, 11.78], [2.15, 3.04, 13.95], [0.0, 1.52, 13.95], [0.0, 0.0, 16.1], [2.15, 4.56, 16.1], [2.15, 3.04, 18.25], [0.0, 1.52, 18.25], [0.0, 0.01, 20.41], [2.15, 4.57, 20.38], [2.16, 3.04, 22.52], [0.01, 1.53, 22.56], [0.0, 6.08, 24.72], [2.16, 4.58, 24.65], [2.17, 2.35, 47.95], [0.02, 1.13, 48.68], [0.02, 5.87, 46.45], [2.17, 4.33, 46.27], [2.17, 2.79, 44.11], [0.01, 1.25, 44.2], [0.01, 5.88, 42.0], [2.16, 4.34, 41.99], [2.16, 2.83, 39.83], [0.01, 1.3, 39.83], [0.01, 5.88, 37.66], [2.16, 4.34, 37.66], [2.16, 2.83, 35.49], [0.01, 1.3, 35.49], [0.01, 5.88, 33.32], [2.16, 4.34, 33.32], [2.17, 2.82, 31.17], [0.01, 1.29, 31.14], [0.01, 5.86, 28.97], [2.16, 4.33, 29.01], [2.16, 2.84, 26.84], [0.01, 1.29, 26.79]], "relaxed_positions_A": [[4.3, 5.62, 8.04], [2.15, 4.4, 7.32], [2.15, 3.06, 9.58], [4.3, 1.53, 9.68], [0.0, 6.07, 11.83], [2.15, 4.55, 11.78], [2.15, 3.04, 13.95], [0.0, 1.52, 13.95], [0.0, 0.0, 16.1], [2.15, 4.56, 16.1], [2.15, 3.04, 18.25], [0.0, 1.52, 18.25], [0.0, 0.01, 20.41], [2.16, 4.58, 20.39], [2.16, 3.05, 22.52], [0.01, 1.53, 22.57], [0.01, 6.09, 24.73], [2.16, 4.58, 24.66], [2.17, 2.35, 47.95], [0.02, 1.13, 48.69], [0.02, 5.86, 46.45], [2.17, 4.33, 46.28], [2.17, 2.79, 44.12], [0.01, 1.25, 44.2], [0.01, 5.87, 42.0], [2.16, 4.34, 42.0], [2.16, 2.83, 39.83], [0.01, 1.3, 39.83], [0.01, 5.87, 37.66], [2.16, 4.34, 37.66], [2.16, 2.83, 35.49], [0.01, 1.3, 35.49], [0.01, 5.87, 33.32], [2.16, 4.34, 33.32], [2.17, 2.81, 31.17], [0.01, 1.28, 31.14], [0.01, 5.86, 28.97], [2.16, 4.33, 29.02], [2.17, 2.83, 26.85], [0.01, 1.3, 26.8]], "largest_force_eV_per_A": 0.007}, "notes_on_the_results": {"warnings": [""]}, "run_times": ["structure search with the learned potential PET-MAD and D3 (40 atoms): 110 s on 16 vCPUs (AMD EPYC).", "r²SCAN+rVV10 potentials and edges of a bulk crystal in our DFT code, 2 runs (2 atoms): 4 to 6 s each on 16 vCPUs (AMD EPYC, Intel Xeon).", "HSE06 band edges of a bulk crystal in our DFT code, 2 runs (2 atoms): 11 to 26 s each on 16 vCPUs (Intel Xeon).", "r²SCAN+rVV10 relaxation of a slab in our DFT code, 3 runs (18 to 40 atoms): 15 to 39 s each on 16 vCPUs (AMD EPYC).", "r²SCAN+rVV10 single point of a slab in our DFT code, 3 runs (18 to 40 atoms): 15 to 34 s each on 16 vCPUs (AMD EPYC).", "r²SCAN+rVV10 single point of a slab in our DFT code, 6 runs (18 to 40 atoms): 23 to 124 s each on 8 vCPUs (AMD EPYC, Intel Xeon).", "potentials and band edges of a bulk crystal in our DFT code, in r²SCAN+rVV10, 2 runs (2 atoms): 3 to 4 s each on 16 vCPUs (AMD EPYC).", "r²SCAN+rVV10 relaxation of a slab in our DFT code (40 atoms): 606 s on 16 vCPUs (Intel Xeon).", "r²SCAN+rVV10 relaxation of a slab in our DFT code, 2 runs (18 to 22 atoms): 106 to 109 s each on 8 vCPUs (Intel Xeon).", "HSE06 band edges of ZnTe, at listed points and over the zone, in our DFT code (2 atoms): 11 s on 16 vCPUs (Intel Xeon).", "HSE06 band edges of CdSe, at listed points and over the zone, in our DFT code (2 atoms): 10 s on 16 vCPUs (AMD EPYC)."]}